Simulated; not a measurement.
{"formula": "NaCmTiO4", "space_group": "P4/nmm", "property": "orbital make-up of the electronic states", "method": {"name": "r²SCAN, with Löwdin's projections of the states", "program": "our DFT code", "known_error": "In our tests on 61 crystals, our DFT code and VASP agreed within 0.05 eV on a centre and 1 point on a share nine times in ten, but another choice of orbitals often changes a share by 10 to 60% of itself, and typically moves a centre by 0.1 eV, or by 0.3 for an early metal's d and 0.7 for a metal's p."}, "notes": ["Our DFT code projects the states on free atoms' orbitals, made orthogonal by Löwdin's method, and our own script averages over energy, so counts and shares are approximate.", "A shell's centre is the mean energy of the middle 80% of its filled states, over all its element's atoms, and its marks are the means around their 10% and 90% points. Its count includes its share of the bonds, so a formally empty shell has one too.", "What a shell has below the lowest energy that is counted, as in the 2s bands of N, O and F, is left out, so its count can be short.", "Energies are from the valence-band top, and states are counted down to −12 eV. A shell may have gaps between its marks, so its centre is a mean and needn't be a level. Weight in a distant band can pull a mark far out, and the centre too.", "In reality the 5f states of Cm are much changed by spin–orbit coupling and by correlation, which are left out, so their figures are only a rough guide.", "The shares of the highest filled and the lowest empty state are means over any states that are degenerate with them. Those within 0.3 eV can differ, since a flatter band nearby can outweigh that state.", "The rest of the states lies in shells that aren't named, such as most elements' outer s, or in no orbital, as between the atoms. Most metals' empty p shells aren't projected on, so their neighbours' counts and shares take in part of that weight.", "The d shell of Cm is wide enough to take in part of the neighbours' states, so its weight in the filled states can be too high.", "The remaining notes are on the crystal's structure and ground state.", "Nearly all the compounds of Cm from which the hull is built are copies of like elements' compounds, so a missing competing phase is likelier than usual.", "The gap in r²SCAN is typically 20 to 30% too narrow, by our tests.", "With spin–orbit coupling a gap in r²SCAN is usually too narrow, so it needn't be nearer the real one than the gap without.", "r²SCAN can choose the wrong magnetic order, or give one to a crystal that really has none."], "values": {"filled_shells": {"Cm 6d": {"electrons_per_atom": 1.2, "centre_eV": -3.16, "lower_mark_eV": -4.9, "upper_mark_eV": -1.3}, "Cm 5f": {"electrons_per_atom": 7.1, "centre_eV": -1.12, "lower_mark_eV": -2.4, "upper_mark_eV": -0.5}, "Ti 3d": {"electrons_per_atom": 2.0, "centre_eV": -4.06, "lower_mark_eV": -5.2, "upper_mark_eV": -2.4}, "O 2p": {"electrons_per_atom": 4.9, "centre_eV": -2.97, "lower_mark_eV": -4.9, "upper_mark_eV": -1.3}}, "shares_within_0.3_eV_of_the_valence_band_top_percent": {"Cm 5f": 53, "O 2p": 43, "Cm 6d": 2, "the rest": 1}, "shares_within_0.3_eV_of_the_conduction_band_bottom_percent": {"Ti 3d": 93, "O 2p": 3, "Cm 5f": 2, "Cm 6d": 2}, "shares_of_the_highest_filled_state_percent": {"Cm 5f": 50, "O 2p": 47, "Cm 6d": 2, "the rest": 1}, "shares_of_the_lowest_empty_state_percent": {"Ti 3d": 97, "Cm 5f": 2, "Cm 6d": 1}}, "structure": {"origin_choice": 2, "cell": {"a": 3.72, "c": 12.943}, "sites": [["Na", "2c", 0.25, 0.25, 0.0829], ["Cm", "2c", 0.25, 0.25, 0.3923], ["Ti", "2c", 0.25, 0.25, 0.7713], ["O", "2c", 0.25, 0.25, 0.5697], ["O", "2c", 0.25, 0.25, 0.9063], ["O", "4f", 0.75, 0.25, 0.2663]], "relaxed_in": "r²SCAN", "starting_structure": "a guess, made by putting other elements into another crystal's structure, with its cell estimated from like compounds, by learned potentials and a fit to DFT's volumes"}, "ground_state": {"method": "r²SCAN", "program": "our DFT code", "energy_above_hull_meV_per_atom": 6, "magnetic_order": "antiferromagnetic"}, "run_times": {"this_property": ["Our DFT code, r²SCAN single point with density of states (28 atoms, 75 k-points, 605-point k-mesh for the density of states, spin-polarised): 95 s on 16 vCPUs (Intel Xeon)."]}}